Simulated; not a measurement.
{"formula": "La3Mg2Au3Al", "space_group": "Amm2", "property": "Bader charges", "method": {"name": "r²SCAN, with Bader's analysis of the density", "program": "our DFT code", "known_error": "In our tests on over 100 crystals, our DFT code's and VASP's mean charges of an element differed by 0.01 e in the median, and by about 0.3 e at most, in perchlorates, where our DFT code's match a calculation with all the electrons."}, "notes": ["Sites are numbered by element in the order of the structure's list, and are given only where an element's atoms differ by 0.05 e or more.", "A Bader charge is not an oxidation state: in a salt it's usually smaller, and in an alloy it also counts how the atoms share the space.", "Our own script averages the atoms' charges, and gives any maximum of the density on a bond between two like atoms of a non-metal or metalloid to those atoms.", "Electrons between the atoms, as in an electride, count as an atom's unless the density has a maximum there.", "The values leave out spin–orbit coupling."], "structure": {"cell": {"a": 4.201, "b": 13.67, "c": 7.746}, "sites": [["La", "2a", 0, 0, 0], ["La", "4d", 0, 0.206, 0.3622], ["Mg", "4e", 0.5, 0.116, 0.6885], ["Au", "2a", 0, 0, 0.5591], ["Au", "4e", 0.5, 0.1653, 0.0704], ["Al", "2b", 0.5, 0, 0.3401]], "relaxed_in": "r²SCAN", "starting_structure": "a guess, made by putting other elements into another crystal's structure, and relaxing or resizing it with learned potentials"}, "values": {"mean_charges_e": {"La": 1.42, "Mg": 1.31, "Au": -2.43, "Al": 0.41}, "charges_of_unlike_sites_e": {"Au1": -3.01, "Au2": -2.14}, "mean_basin_volumes_Å3": {"La": 23.8, "Mg": 9.2, "Au": 38.0, "Al": 18.7}}, "ground_state": {"method": "r²SCAN", "program": "our DFT code", "energy_above_hull_meV_per_atom": 6, "magnetic_order": "none"}, "run_times": {"this_property": ["Our DFT code, r²SCAN single point with Bader charges (9 atoms, 420 k-points): 49 s on 4 vCPUs (AMD EPYC)."]}}